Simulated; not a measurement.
{"formula": "Sr3V2O3S4", "space_group": "P6_3", "property": "effective masses", "method": {"name": "r²SCAN without spin–orbit coupling or phonons, as the bare bands' conductivity masses, averaged over each edge's carriers at 300 K", "program": "The DFT code and BoltzTraP2 26.3.1", "known_error": "We have no test on magnets or on bands as narrow as its electrons', whose masses depend strongly on the functional, and whose real carriers often hop as small polarons."}, "notes": ["A carrier's mass is the harmonic mean over directions.", "The distance to the next band is the least at one k-point, among the states within 0.1 eV of the edge.", "The masses are averaged over magnetic domains.", "A density-of-states mass is that of one band with both spins which would hold as many carriers.", "The moments are held in their order, which a real crystal may have lost at 300 K. Another order, even of nearly the same energy, can halve or double a heavy mass.", "Values are capped at 50 mₑ. A heavier mass is only rough, and the interpolation's noise can make it far too light.", "Coordinates of k are in the reciprocal axes of the conventional cell.", "The remaining notes are on the crystal's structure and ground state.", "r²SCAN can choose the wrong magnetic order, or give one to a crystal that really has none."], "caution": "Some of these results are doubtful; see the notes after them.", "values": {"electron_mass_mₑ": 5.9, "electron_masses_by_direction_mₑ": {"in the ab plane": 12, "along c": 3.0}, "electron_density_of_states_mass_mₑ": 5.6, "effective_density_of_conduction_states_at_300_K_per_cm3": 3.3e+20, "conduction_bottom_at": "near k = (0.5, 0, 0.25)", "distance_to_the_next_conduction_band_of_its_spin_eV": 0.34, "distance_to_the_conduction_bottom_of_the_other_spin_eV": 0.49, "hole_mass_mₑ": 2.0, "hole_masses_by_direction_mₑ": {"in the ab plane": "over 50", "along c": 0.68}, "hole_density_of_states_mass_mₑ": 6.4, "effective_density_of_valence_states_at_300_K_per_cm3": 4.1e+20, "valence_top_at": "near k = (0.29, 0.34, 0.42)", "distance_to_the_next_valence_band_of_its_spin_eV": 0.0, "distance_to_the_valence_top_of_the_other_spin_eV": 0.78}, "structure": {"cell": {"a": 9.676, "c": 5.894}, "sites": [["Sr", "6c", 0.0643, 0.378, 0], ["V", "2a", 0, 0, 0.2733], ["V", "2b", "1/3", "2/3", 0.6319], ["O", "6c", 0.1491, 0.6109, 0.7332], ["S", "2b", "1/3", "2/3", 0.256], ["S", "6c", 0.0357, 0.2198, 0.5238]], "relaxed_in": "r²SCAN", "starting_structure": "a guess, made by putting other elements into another crystal's structure, and relaxing or resizing it with learned potentials"}, "ground_state": {"method": "r²SCAN", "program": "dft", "energy_above_hull_meV_per_atom": 0, "magnetic_order": "ferromagnetic", "kind_of_order_is_decided_in_this_method": false}, "notes_on_the_results": {"notes": ["Holes, whose edge lies at a point near k = (0.29, 0.34, 0.42): 53 mₑ in the ab plane and 0.68 along c, with a harmonic mean of 1.98. Their density-of-states mass, that of one band with both spins which would hold as many carriers as all their valleys do, is 6.39 mₑ. At the edge's own wavevector, the next band of its spin lies 0.12 eV lower. Among the states within 0.1 eV of the edge, that vertical distance falls to zero. The other spin's edge lies about 0.78 eV lower.", "HSE06 puts the conduction bottom at M, so the electrons' masses may differ from these.", "HSE06 puts the valence top near k = (0.5, 0, 0.37), so the holes' masses may differ from these.", "The gap of these bands, 0.27 eV, is well under HSE06's, 1.69, but HSE06 can overstate the gaps of such compounds, so either may be the nearer.", "The real crystal may be a metal, without these band edges.", "The remaining notes are on the crystal's structure and ground state.", "The magnetic order is undecided, since the lowest states are too close to rank with confidence.", "A distortion to a lower symmetry shifts atoms by up to 0.01 Å, which is averaged out in the structure that is given.", "Without a U, the gap in r²SCAN of a compound with moments on an open d shell can be several times too narrow."]}, "run_times": {"this_property": ["r²SCAN single point with band energies, 7 runs (24 atoms, 96 k-points, spin-polarised): from 59 s (bands at 2 k-points) to 4.5 min (bands at 320 k-points) on 16 vCPUs (AMD EPYC), summing to 18 min.", "BoltzTraP2, band interpolation and Boltzmann transport (24 atoms, 7 bands, 784 irreducible k-points): 29 s on 4 vCPUs (AMD EPYC).", "Together these used 5.0 vCPU-hours."]}}